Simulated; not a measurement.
{"formula": "BeInCl3", "space_group": "C2/m", "property": "effective masses", "method": {"name": "r²SCAN+rVV10 without spin–orbit coupling or phonons, as the bare bands' conductivity masses, averaged over each edge's carriers at 300 K", "program": "The DFT code and BoltzTraP2 26.3.1", "known_error": "In our tests against HSE06 with spin–orbit coupling, r²SCAN's mean masses were 8% off for the electrons of 12 semiconductors and 13% off for the holes of nine, which were mostly too light."}, "notes": ["A carrier's mass is the harmonic mean over directions.", "The distance to the next band is the least at one k-point, among the states within 0.1 eV of the edge.", "Spin–orbit coupling on its heavy atoms can change the masses markedly.", "Coordinates of k are in the reciprocal axes of the conventional cell.", "The remaining notes are on the crystal's structure and ground state.", "The gap of a halide in r²SCAN+rVV10 is typically 25 to 35% too narrow, by our tests."], "caution": "The crystal's structure or ground state is in some doubt; see the notes after the results.", "values": {"electron_mass_mₑ": 0.53, "electron_masses_by_direction_mₑ": {"normal to the bc plane": 0.35, "along b": 0.53, "along c": 1.2}, "electron_density_of_states_mass_mₑ": 0.58, "effective_density_of_conduction_states_at_300_K_per_cm3": 1.1e+19, "conduction_bottom_at": "zone-boundary point k = (1, 0, 0)", "distance_to_the_next_conduction_band_eV": 0.58, "hole_mass_mₑ": 1.3, "hole_masses_by_direction_mₑ": {"at 4° from the normal to the bc plane": 0.82, "along b": 1.1, "at 4° from c": 9.7}, "hole_density_of_states_mass_mₑ": 2.2, "effective_density_of_valence_states_at_300_K_per_cm3": 8e+19, "valence_top_at": "zone-boundary point k = (1, 0, 0)", "distance_to_the_next_valence_band_eV": 0.27}, "structure": {"cell": {"a": 10.652, "b": 8.75, "c": 5.187, "beta": 92.33}, "sites": [["Be", "4g", 0, 0.156, 0], ["In", "4i", 0.327, 0, 0.2227], ["Cl", "4i", 0.1009, 0, 0.7894], ["Cl", "8j", 0.1141, 0.2809, 0.225]], "relaxed_in": "r²SCAN+rVV10", "starting_structure": "a guess, made by putting other elements into another crystal's structure, and relaxing or resizing it with learned potentials"}, "ground_state": {"method": "r²SCAN+rVV10", "program": "dft", "energy_above_hull_meV_per_atom": 0, "magnetic_order": "none"}, "notes_on_the_results": {"notes": ["The remaining notes are on the crystal's structure and ground state.", "Learned potentials relaxed some other structures of this formula and put them higher, and DFT didn't calculate them, so one may still be lower."]}, "run_times": {"this_property": ["r²SCAN+rVV10 single point with band energies, 5 runs (10 atoms, 48 k-points): from 6 s (bands at 66 k-points) to 14 s (bands at 262 k-points) on 16 vCPUs, summing to 52 s.", "BoltzTraP2, band interpolation and Boltzmann transport (10 atoms, 3 bands, 588 irreducible k-points): 5 s on 4 vCPUs (AMD EPYC).", "Together these used 14 vCPU-minutes."]}}